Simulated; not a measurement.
{"material": "Pn-3m Cu₂O(111) on 6H SiC(0001)B", "family": "junctions of semiconductors and insulators", "design": {"substrate": "SiC 6H", "film": "Cu2O", "fit": 1}, "method": "One abrupt interface between two stoichiometric slabs in vacuum, at 0 K, with the film strained to the substrate. Indices are on the axes of each space group's standard setting. Each crystal was relaxed beforehand in r²SCAN+rVV10 in VASP. The learned potential PET-MAD ranked its faces and endings, and with D3 chose the arrangement, and but for magnetic metals and some other magnets set the film's thinning and inner displacements and each slab's far face, which DFT holds as they are. r²SCAN+rVV10 in our DFT code (PAW, 480 eV, dipole correction) relaxed up to 6 Å on each side of the interface, and the same atoms of each slab alone, for up to three pairs of endings. The values are those of the pair with the highest work of separation less the cost of its two cuts, which is the potential's less what the bare slabs gain in DFT. Band edges are those of the unstrained bulk crystals in HSE06, plus any spin–orbit shift from r²SCAN in VASP, lined up by the atoms' potentials in each slab's middle, and followed to the interface along any field there.", "check_against_measurements": {"summary": "The valence offsets were compared with published measurements on 103 pairs, whatever face was measured, and the conduction offsets on 40, many of them derived from measured gaps. They were 0.91 and 0.93 eV off (root mean square). Half of the valence offsets were within 0.38 eV, but 19 missed by over 1 eV, and the worst by 3.9 eV. Sorted afterwards, those with a face that is said to be made neutral by a partly filled plane, or with a warning of a field, did no better than predicting no change, and those with a gap of over 6 eV were about 1.2 eV off. The work and the dipole are unchecked. About a fifth of the library was added after this comparison: most of its magnets, ordered alloys and semimetals, every crystal of over 24 atoms, and those with Pr, Nd or a noble gas.", "properties": {"valence offset": {"bar": "missed, with a mean error in a change of 0.92 eV, against a bar of 0.35 and 1.76 for predicting no change", "least_change_taken_as_resolved": "0.95 eV"}, "conduction offset": {"bar": "missed, with a mean error in a change of 0.70 eV, against a bar of 0.35 and 1.42 for predicting no change", "least_change_taken_as_resolved": "0.95 eV"}}}, "warnings": ["Nothing tests how far the two crystals would react in time, or whether this interface could be grown. Other faces, endings or oxygen contents can give very different values."], "caution": "Some of these results are doubtful; see the notes after them.", "substrate": {"formula": "SiC", "space_group": "P6_3mc (6H)", "lattice_lengths_A": [3.074, 3.074, 15.086], "face": "(0001)B", "cells_in_the_ending": 4, "outer_planes_before_relaxing": "C₃, Si₄ at 0.6 Å, C₄ at 2.5 Å", "on_the_relaxed_bare_face": "each element's outermost atom lies at a depth of 0.0 Å for C and 0.5 Å for Si", "hse06_gap_eV": 2.91, "r2scan_rvv10_gap_without_spin_orbit_coupling_eV": 2.36, "spin_orbit_coupling_included": false, "bare_ionisation_energy_eV": 7.38, "bare_electron_affinity_eV": 4.46}, "film": {"formula": "Cu2O", "space_group": "Pn-3m", "lattice_lengths_A": [4.24, 4.24, 4.24], "face": "(111)", "cells_in_the_ending": 1, "outer_planes_before_relaxing": "O, Cu₄ at 0.6 Å, O at 1.2 Å, O at 2.4 Å", "on_the_relaxed_bare_face": "each element's outermost atom lies at a depth of 0.0 Å for O and 0.5 Å for Cu", "note": "The lattice lengths are the unstrained crystal's, and the bare levels the strained film's.", "hse06_gap_eV": 1.95, "r2scan_rvv10_gap_without_spin_orbit_coupling_eV": 0.79, "spin_orbit_coupling_included": true, "bare_ionisation_energy_eV": 5.64, "bare_electron_affinity_eV": 3.69}, "fit": "1 cell of Cu₂O(111) on 4 of SiC(0001)B, with [1-10] along [11-20], in 32.7 Å² and 126 atoms; the film is strained by +2.5% and +2.5% in the plane and −4.3% along its normal", "values": {"valence_offset_eV": 0.17, "conduction_offset_eV": -0.79, "work_of_separation_J_per_m2": 4.41, "shortest_distance_across_A": 1.87, "interface_dipole_eV": -1.57, "alignment": "straddling (type I), with the lower conduction edge in Cu₂O and the higher valence edge in Cu₂O"}, "standard_errors": {"valence_offset_eV": 0.11, "conduction_offset_eV": 0.11, "interface_dipole_eV": 0.11}, "definitions": {"valence_offset_eV": "The film's valence edge less the substrate's.", "conduction_offset_eV": "The film's conduction edge less the substrate's.", "work_of_separation_J_per_m2": "The energy to part the interface into two relaxed slabs, with the film still strained.", "shortest_distance_across_A": "The shortest distance between an atom of the substrate and one of the film.", "interface_dipole_eV": "How far joining raises the film's levels against the substrate's, from where a common vacuum level puts them.", "standard_errors": "Rough allowances for tied endings, a field in a slab, charge in r²SCAN's bands or a semimetal's gap on the k-mesh. They aren't statistical, and leave out the method's own error."}, "search": ["the learned potential PET-MAD, with D3's dispersion, relaxed 48 placings of 3 pairs of endings, and has a work of separation of 4.40 J/m² for this one", "SiC(0001)B is made neutral by a partly filled outer plane, and ends, before relaxing and in 4 cells of its face, in C₃, Si₄ at 0.6 Å, C₄ at 2.5 Å", "Cu₂O ends, before relaxing and in one cell of its face, in O, Cu₄ at 0.6 Å, O at 1.2 Å, O at 2.4 Å"], "other_endings": [], "bonding": "shortest distance across 1.87 Å (O–Si, the film's atom first); contacts within 1.17 times their covalent radii and 0.7 Å of both atoms' shortest: O–Si 9.2 per nm² at 1.87–1.88 Å, Cu–C 9.2 per nm² at 1.90–2.01 Å", "structure": {"cell_A": [[6.149, 0.0, 0.0], [-3.074, 5.325, 0.0], [0.0, 0.0, 56.0]], "symbols": "C Si Si Si Si C C C C Si Si Si Si C C C C Si Si Si Si C C C C Si Si Si Si C C C C Si Si Si Si C C C C Si Si Si Si C C C C Si Si Si Si C C C C Si Si Si Si C C C C Si Si Si Si C C C O Cu Cu Cu Cu O O Cu Cu Cu Cu O O Cu Cu Cu Cu O O Cu Cu Cu Cu O O Cu Cu Cu Cu O O Cu Cu Cu Cu O O Cu Cu Cu Cu O O Cu Cu Cu Cu O O Cu Cu Cu Cu O", "substrate_atoms": 72, "positions_from_the_learned_potential_A": [[-1.54, 4.44, 6.74], [4.61, 0.89, 7.38], [3.13, 3.59, 7.63], [1.54, 0.82, 7.62], [-0.06, 3.59, 7.63], [1.54, 4.45, 8.08], [3.09, 1.77, 8.08], [-1.54, 4.44, 8.44], [-0.01, 1.77, 8.09], [1.54, 4.44, 10.06], [3.08, 1.77, 10.06], [-1.54, 4.44, 10.22], [-0.01, 1.77, 10.06], [6.13, 0.01, 10.71], [4.61, 2.64, 10.71], [3.09, 0.01, 10.71], [1.54, 2.66, 10.66], [0.0, 0.0, 12.6], [-1.54, 2.66, 12.6], [3.07, -0.0, 12.6], [1.54, 2.66, 12.6], [1.54, 4.44, 13.23], [3.07, 1.77, 13.23], [-1.54, 4.44, 13.23], [-0.0, 1.77, 13.23], [1.54, 4.44, 15.12], [3.07, 1.77, 15.12], [-1.54, 4.44, 15.12], [-0.0, 1.77, 15.12], [4.61, 0.89, 15.74], [3.07, 3.55, 15.74], [1.54, 0.89, 15.74], [-0.0, 3.55, 15.74], [4.61, 0.89, 17.63], [3.07, 3.55, 17.63], [1.54, 0.89, 17.63], [-0.0, 3.55, 17.63], [0.0, 0.0, 18.25], [-1.54, 2.66, 18.25], [3.07, -0.0, 18.25], [1.54, 2.66, 18.25], [0.0, 0.0, 20.14], [-1.54, 2.66, 20.14], [3.07, -0.0, 20.14], [1.54, 2.66, 20.14], [4.61, 0.89, 20.78], [3.07, 3.55, 20.78], [1.54, 0.89, 20.78], [-0.0, 3.55, 20.78], [4.61, 0.89, 22.66], [3.07, 3.55, 22.66], [1.54, 0.89, 22.66], [-0.0, 3.55, 22.66], [1.54, 4.43, 23.28], [3.07, 1.77, 23.28], [-1.54, 4.44, 23.28], [0.0, 1.77, 23.28], [1.54, 4.43, 25.16], [3.08, 1.78, 25.17], [-1.54, 4.43, 25.17], [-0.01, 1.78, 25.17], [3.07, 5.32, 25.78], [4.61, 2.66, 25.78], [0.0, 5.32, 25.79], [1.53, 2.66, 25.81], [0.05, 0.04, 27.67], [4.61, 2.66, 27.7], [3.02, 0.04, 27.67], [1.53, 2.59, 27.7], [3.09, 1.77, 28.29], [-1.54, 4.43, 28.26], [-0.03, 1.77, 28.29], [-1.59, 4.28, 49.26], [4.73, 0.04, 48.44], [3.05, 3.43, 48.73], [1.4, 0.68, 48.72], [-0.05, 3.52, 48.69], [1.48, 2.5, 48.35], [4.55, 1.21, 46.95], [1.49, 2.75, 46.5], [3.03, 0.34, 46.4], [-1.59, 2.98, 46.47], [-0.04, 0.39, 46.35], [-1.59, 4.75, 45.96], [1.5, 3.0, 44.66], [-1.57, 4.77, 44.16], [-0.03, 2.11, 44.15], [1.5, 4.77, 44.16], [3.04, 2.11, 44.16], [4.57, 1.22, 43.65], [-1.57, 4.77, 42.32], [4.58, 1.22, 41.81], [3.04, 3.88, 41.81], [1.5, 1.22, 41.81], [-0.04, 3.88, 41.81], [1.5, 3.0, 41.3], [4.58, 1.22, 39.98], [1.5, 3.0, 39.47], [3.04, 0.33, 39.47], [-1.57, 3.0, 39.47], [-0.04, 0.33, 39.47], [-1.57, 4.77, 38.96], [1.5, 3.0, 37.64], [-1.57, 4.77, 37.13], [-0.03, 2.11, 37.13], [1.5, 4.77, 37.13], [3.04, 2.11, 37.13], [4.57, 1.22, 36.62], [-1.57, 4.77, 35.29], [4.58, 1.22, 34.79], [3.04, 3.88, 34.78], [1.5, 1.22, 34.79], [-0.04, 3.88, 34.79], [1.5, 3.0, 34.26], [4.58, 1.25, 32.98], [1.51, 3.03, 32.41], [3.05, 0.39, 32.4], [-1.56, 2.99, 32.37], [-0.03, 0.4, 32.4], [-1.56, 4.79, 31.98], [1.53, 3.16, 30.62], [-1.54, 4.6, 30.14], [-0.09, 1.94, 30.28], [1.51, 5.12, 30.44], [3.14, 1.94, 30.28], [1.54, 4.44, 28.06]], "relaxed_positions_A": [[-1.54, 4.44, 6.74], [4.61, 0.89, 7.38], [3.13, 3.59, 7.63], [1.54, 0.82, 7.62], [-0.06, 3.59, 7.63], [1.54, 4.45, 8.08], [3.09, 1.77, 8.08], [-1.54, 4.44, 8.44], [-0.01, 1.77, 8.09], [1.54, 4.44, 10.06], [3.08, 1.77, 10.06], [-1.54, 4.44, 10.22], [-0.01, 1.77, 10.06], [6.13, 0.01, 10.71], [4.61, 2.64, 10.71], [3.09, 0.01, 10.71], [1.54, 2.66, 10.66], [0.0, 0.0, 12.6], [-1.54, 2.66, 12.6], [3.07, 0.0, 12.6], [1.54, 2.66, 12.6], [1.54, 4.44, 13.23], [3.07, 1.77, 13.23], [-1.54, 4.44, 13.23], [0.0, 1.77, 13.23], [1.54, 4.44, 15.12], [3.07, 1.77, 15.12], [-1.54, 4.44, 15.12], [0.0, 1.77, 15.12], [4.61, 0.89, 15.74], [3.07, 3.55, 15.74], [1.54, 0.89, 15.74], [0.0, 3.55, 15.74], [4.61, 0.89, 17.63], [3.07, 3.55, 17.63], [1.54, 0.89, 17.63], [0.0, 3.55, 17.63], [0.0, 0.0, 18.25], [-1.54, 2.66, 18.25], [3.07, 0.0, 18.25], [1.54, 2.66, 18.25], [0.0, 0.0, 20.14], [-1.54, 2.66, 20.14], [3.07, 0.0, 20.14], [1.54, 2.66, 20.14], [4.61, 0.89, 20.78], [3.07, 3.55, 20.78], [1.54, 0.89, 20.78], [0.0, 3.55, 20.78], [4.61, 0.89, 22.66], [3.07, 3.55, 22.66], [1.54, 0.89, 22.66], [0.0, 3.55, 22.66], [1.54, 4.44, 23.28], [3.07, 1.77, 23.28], [-1.54, 4.44, 23.28], [0.0, 1.77, 23.28], [1.54, 4.43, 25.17], [3.08, 1.77, 25.18], [-1.54, 4.42, 25.17], [-0.01, 1.77, 25.18], [3.07, 5.32, 25.79], [4.61, 2.66, 25.78], [0.0, 5.32, 25.79], [1.54, 2.66, 25.81], [0.05, 0.02, 27.68], [4.61, 2.65, 27.71], [3.02, 0.02, 27.68], [1.53, 2.59, 27.71], [3.09, 1.76, 28.29], [-1.54, 4.42, 28.27], [-0.02, 1.76, 28.29], [-1.59, 4.29, 49.28], [4.74, 0.05, 48.46], [3.05, 3.44, 48.75], [1.41, 0.69, 48.74], [-0.04, 3.53, 48.71], [1.49, 2.52, 48.36], [4.56, 1.22, 46.96], [1.5, 2.76, 46.52], [3.03, 0.35, 46.41], [-1.59, 2.99, 46.49], [-0.04, 0.4, 46.36], [-1.58, 4.76, 45.98], [1.51, 3.01, 44.68], [-1.57, 4.78, 44.17], [-0.03, 2.12, 44.17], [1.51, 4.78, 44.17], [3.04, 2.12, 44.17], [4.58, 1.23, 43.66], [-1.57, 4.78, 42.34], [4.58, 1.23, 41.83], [3.05, 3.89, 41.83], [1.51, 1.23, 41.83], [-0.03, 3.89, 41.83], [1.51, 3.01, 41.32], [4.58, 1.23, 39.99], [1.51, 3.01, 39.48], [3.05, 0.34, 39.48], [-1.57, 3.01, 39.48], [-0.03, 0.34, 39.49], [-1.57, 4.78, 38.98], [1.51, 3.01, 37.65], [-1.57, 4.78, 37.14], [-0.03, 2.12, 37.14], [1.51, 4.78, 37.14], [3.04, 2.12, 37.14], [4.58, 1.23, 36.63], [-1.57, 4.78, 35.31], [4.58, 1.23, 34.8], [3.05, 3.89, 34.8], [1.51, 1.23, 34.8], [-0.03, 3.89, 34.8], [1.51, 3.0, 34.27], [4.59, 1.27, 32.99], [1.52, 3.05, 32.43], [3.06, 0.42, 32.41], [-1.56, 2.99, 32.34], [-0.02, 0.42, 32.4], [-1.56, 4.81, 32.01], [1.53, 3.23, 30.64], [-1.54, 4.6, 30.16], [-0.07, 1.99, 30.29], [1.52, 5.19, 30.45], [3.12, 1.99, 30.29], [1.54, 4.44, 28.07]], "largest_force_eV_per_A": 0.043}, "notes_on_the_results": {"warnings": ["The slab of SiC carries a field, by which its levels are put 0.69 eV higher at the interface than in its middle. The values are less sure for that.", "Alone, the slab of SiC has states deep in its gap, as a face that isn't fully reconstructed does. Its bare levels, the dipole and the work may therefore be far from a real surface's, and so may the line-up where the crystals hardly bond.", "The slab of Cu₂O carries a field, by which its levels are put 0.13 eV lower at the interface than in its middle. The values are less sure for that.", "The joined cell has next to no gap in r²SCAN, so the offsets depend on how the states there are filled.", "The joined cell has rearranged, moving an atom of O in Cu₂O by 2.6 Å, and another search could end elsewhere.", "The crystals have begun to react or mix, and the values include that. These atoms have lost at least half of their shortest bonds to their own crystal, and are bonded to the other: 2 Cu of Cu₂O (from O to C) and 1 O of Cu₂O (from Cu to Si).", "Alone, the slab of Cu₂O has rearranged, moving an atom of Cu by 1.4 Å. Its bare levels are that slab's, and the work is measured against it."]}, "run_times": ["structure search with the learned potential PET-MAD and D3 (126 atoms): 709 s on 16 vCPUs (AMD EPYC).", "r²SCAN+rVV10 potentials and edges of a bulk crystal in our DFT code, 2 runs (6 to 12 atoms): 6 to 10 s each on 16 vCPUs (AMD EPYC).", "HSE06 band edges of a bulk crystal in our DFT code, 2 runs (6 to 12 atoms): 9 to 13 s each on 16 vCPUs (AMD EPYC, Intel Xeon).", "r²SCAN+rVV10 relaxation of a slab in our DFT code, 3 runs (54 to 126 atoms): 94 to 441 s each on 16 vCPUs (AMD EPYC).", "r²SCAN+rVV10 single point of a slab in our DFT code, 3 runs (54 to 126 atoms): 29 to 355 s each on 16 vCPUs (AMD EPYC, Intel Xeon)."]}